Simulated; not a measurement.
{"property": "nucleation of a metal on a surface: a small cluster, flat against heaped", "metal": "Ir", "atoms": 4, "substrate": "bare TiN(100)", "series": ["Ir clusters on bare TiN(100), by the number of atoms", "Clusters of 4 atoms on bare TiN(100), by the metal", "Clusters of 4 Ir atoms, by the substrate"], "slab": "The slab was cut from the bulk crystal, with 4 atomic layers. The lowest 2 are held at the bulk's places. Its cell has 104 atoms. ", "method": "Plane-wave PAW DFT, with a dipole correction, a 3×3 k-mesh and 0.15 eV of Gaussian smearing, from which the energies are extrapolated to none. r²SCAN+rVV10 (cutoff 570 eV) chose the structures. RPBE (510 eV) and PBEsol (510 eV) relaxed those again wherever they give a value, with no wider search. All are on r²SCAN+rVV10's lattice. In the DFT code each final energy had a search for lower electronic states with collinear spins, which doesn't try every magnetic order. There is no spin–orbit, zero-point or thermal term, and no vibrations were calculated. The free atom is in each method's lowest state, which needn't be the real atom's.", "search": "The learned potentials PET-MAD-S v1.6.0 and PET-OMat-S v1.0.0 (with D3) and a third one relaxed 450 random, grown and altered starts, and any that split or came within 4.3 Å of its periodic image was dropped. r²SCAN+rVV10 at 450 eV on a 2×2 k-mesh shifted off Γ began to relax 21 of their low structures, and went on with 3, of which 2 had the full settings. A potential also chose some of the relaxations' steps, but every structure here ends on DFT's own forces (at most 0.06 eV/Å, or 0.08 in the other relaxed methods).", "definitions": "A cluster is heaped if an atom sits on top of others, or stands over 1.2 Å above one and clearly further from the slab, so an upright one counts. Any other is called flat, and can be tilted, puckered or even three-dimensional. Either may be a saddle. One under which a bond of the slab has parted counts apart, as reacted. Reactions, alloying and defects weren't searched for. But for their difference, the energies are of the lower of flat and heaped, and a positive binding is a gain.", "known_errors": "This method missed our own marks against measurements. In r²SCAN+rVV10, dimers' binding on metals had a median error of 47% (0.09 eV; always guessing the measured median gives 34%), too strong in 6 of 14, with the right sign in 10 of 11 changes over 0.1 eV. Lone atoms' binding, nearly all on metals, had a median error of 26% (0.53 eV; always guessing the measured median gives 15%), too strong in 21 of 26, with the right sign in 48 of 62 changes over 0.1 eV. Whether the flat cluster of six is the lower gave the observed wetting in 50 of 59 pairs, and wrongly said 'wets' in 9 and 'does not wet' in 0, while guessing that metals alone are wetted gets 50. No nitride, silica or passivated face was among these. A search of twice the effort from another seed, on 25 random pairs of this sort, ended over 0.1 eV lower for 8 of 129 structures and as much higher for 1 (by at most 1.2 eV, or 11% of that one's binding against free atoms). It found 6 forms that the first hadn't, and missed 3. With a denser mesh (and a metal one layer thicker) or a wider sheet, the binding per atom of 12 clusters of four against free atoms moved by at most 0.09 eV (2%). Heaped less flat moved by at most 0.11 eV (10% of its mean size), but for one case whose new search missed the lowest heap, by 2.0 eV.", "energies_eV": {"heaped less flat, for the whole cluster (positive if flat is lower)": {"r²SCAN+rVV10": -0.96, "RPBE": -1.13, "PBEsol": -0.85}, "binding per atom, against lone adatoms": {"r²SCAN+rVV10": 1.08, "RPBE": 1.01, "PBEsol": 1.16}, "binding of the last atom, against a lone adatom": {"r²SCAN+rVV10": 1.88, "RPBE": 1.51, "PBEsol": 1.99}, "energy per atom over the bulk metal": {"r²SCAN+rVV10": 1.83, "RPBE": 1.61, "PBEsol": 1.92}, "binding per atom, against free atoms": {"r²SCAN+rVV10": 5.75, "RPBE": 4.91, "PBEsol": 6.46}, "binding against two clusters, of 2 and 2 atoms": {"r²SCAN+rVV10": 2.38, "RPBE": 2.39, "PBEsol": 2.31}}, "agreement_on_the_sign": {"heaped less flat, for the whole cluster (positive if flat is lower)": "all 3 methods agree", "binding per atom, against lone adatoms": "all 3 methods agree"}, "structures_in_r²SCAN+rVV10": {"surface_cell_ang": [[10.77, 0.0], [0.0, 10.77]], "flat": {"shape": "a line", "raised_atoms": 0, "distances_between_neighbours_ang": [2.57, 2.58, 2.58], "each_atom's_nearest_in_the_slab_ang": ["N 1.99", "N 1.93", "N 1.93", "N 1.99"], "heights_over_the_clean_slab's_highest_atom_but_H_ang": [1.75, 1.73, 1.73, 1.75], "largest_move_of_a_slab_atom_but_H_ang": 0.19, "bader_charge_e": -1.68, "atoms'_Hirshfeld_moments_muB": [0.0, 0.2, 0.2, 0.0], "moment_of_the_cell_muB": 0.4, "work_function_eV": 4.2, "binding_within_the_cluster_lifted_off_and_frozen_eV": 8.82, "binding_of_that_frozen_cluster_to_the_slab_eV": 13.21, "distance_to_its_periodic_image_ang": 6.1, "atoms_from_its_middle_ang": ["Ir -2.14 -3.21 0.01", "Ir -0.72 -1.07 -0.01", "Ir 0.72 1.07 -0.01", "Ir 2.14 3.21 0.01"], "nearest_slab_atoms_ang": ["N -0.82 -1.23 -1.93", "N 0.82 1.23 -1.93", "N -2.53 -3.80 -1.85", "N 2.54 3.80 -1.84", "Ti 0.36 3.35 -1.74", "Ti -0.36 -3.35 -1.74", "Ti 2.96 1.62 -1.74", "Ti -2.95 -1.61 -1.74", "Ti 1.32 -0.88 -1.76", "Ti -1.32 0.88 -1.76", "Ti -4.59 -4.15 -1.86", "Ti -2.10 -5.83 -1.87", "Ti 4.59 4.16 -1.86", "Ti 2.10 5.83 -1.87"]}, "heaped": {"shape": "three-dimensional", "raised_atoms": 1, "distances_between_neighbours_ang": [2.46, 2.49, 2.49, 2.69, 2.69], "each_atom's_nearest_in_the_slab_ang": ["N 1.99", "N 1.94", "Ti 3.53", "N 1.99"], "heights_over_the_clean_slab's_highest_atom_but_H_ang": [1.75, 1.7, 3.48, 1.75], "largest_move_of_a_slab_atom_but_H_ang": 0.24, "bader_charge_e": -1.62, "atoms'_Hirshfeld_moments_muB": [0.0, 0.0, 0.0, 0.0], "moment_of_the_cell_muB": 0.0, "work_function_eV": 4.11, "binding_within_the_cluster_lifted_off_and_frozen_eV": 11.41, "binding_of_that_frozen_cluster_to_the_slab_eV": 11.59, "distance_to_its_periodic_image_ang": 7.4, "atoms_from_its_middle_ang": ["Ir -1.84 0.24 -0.42", "Ir 0.29 -1.42 -0.47", "Ir -0.05 0.25 1.31", "Ir 1.60 0.93 -0.42"], "nearest_slab_atoms_ang": ["N 0.32 -1.61 -2.40", "N 2.02 0.94 -2.36", "N -2.23 0.08 -2.36", "Ti -0.12 0.58 -2.20", "Ti 1.56 3.00 -2.17", "Ti -2.59 2.17 -2.17", "Ti 2.42 -1.19 -2.13", "Ti -1.78 -2.03 -2.14", "Ti 0.73 -3.64 -2.19", "Ti 4.04 1.34 -2.23", "Ti -4.25 -0.32 -2.23", "N -0.53 2.63 -2.29"]}}, "lone_adatom": {"binding_against_the_free_atom_eV": {"r²SCAN+rVV10": 4.67, "RPBE": 3.9, "PBEsol": 5.3}, "in_r²SCAN+rVV10": {"each_atom's_nearest_in_the_slab_ang": ["N 1.95"], "heights_over_the_clean_slab's_highest_atom_but_H_ang": [1.71], "largest_move_of_a_slab_atom_but_H_ang": 0.24, "bader_charge_e": -0.75, "atoms'_Hirshfeld_moments_muB": [0.8], "moment_of_the_cell_muB": 1.1, "work_function_eV": 3.51}}, "free_atom's_unpaired_electrons": {"r²SCAN+rVV10": 3.0, "RPBE": 3.0, "PBEsol": 3.0}, "bulk_metal_cohesive_energy_eV": {"r²SCAN+rVV10": 7.58, "RPBE": 6.53, "PBEsol": 8.38}, "clean_slab_in_r²SCAN+rVV10": {"work_function_eV": 2.77}, "other_runs": "Those of the lone adatom, the clean slab and the other references are in this pair's record of two atoms, and each smaller cluster's in its own.", "run_times": ["relaxations with a learned potential, and not DFT, 5 runs (108 atoms): 1 to 15 s each on one shared H100.", "search for a cluster's structures on the learned potential PET-MAD-S v1.6.0 (108 atoms): 549 s on 8 vCPUs (AMD EPYC).", "search for a cluster's structures on the learned potential PET-OMat-S v1.0.0 (108 atoms): 549 s on 8 vCPUs (AMD EPYC).", "r²SCAN+rVV10 points of a first look at a cluster, in the DFT code, 9 runs (108 atoms): 170 to 474 s each on 16 vCPUs (AMD EPYC).", "r²SCAN+rVV10 points of a first look at a cluster (first steps chosen on PET-MAD-S v1.6.0, corrected to them), in the DFT code, 5 runs (108 atoms): 263 to 738 s each on 16 vCPUs (AMD EPYC, Intel Xeon).", "r²SCAN+rVV10 points of a first look at a cluster (first steps chosen on PET-OMat-S v1.0.0, corrected to them), in the DFT code, 7 runs (108 atoms): 220 to 380 s each on 16 vCPUs (AMD EPYC).", "r²SCAN+rVV10 points that relax a cluster (first steps chosen on PET-OMat-S v1.0.0, corrected to them), in the DFT code (108 atoms): 732 s on 8 vCPUs (AMD EPYC).", "r²SCAN+rVV10 points that relax a cluster, with the search for lower states (first steps chosen on PET-OMat-S v1.0.0, corrected to them), in the DFT code (108 atoms): 1,040 s on 32 vCPUs (Intel Xeon).", "r²SCAN+rVV10 points that relax a cluster, with the search for lower states (first steps chosen on PET-MAD-S v1.6.0, corrected to them), in the DFT code (108 atoms): 488 s on 32 vCPUs (AMD EPYC).", "RPBE points that relax a cluster, with the search for lower states (first steps chosen on PET-OMat-S v1.0.0, corrected to them), in the DFT code (108 atoms): 667 s on 32 vCPUs (Intel Xeon).", "PBEsol points that relax a cluster, with the search for lower states (first steps chosen on PET-OMat-S v1.0.0, corrected to them), in the DFT code (108 atoms): 268 s on 32 vCPUs (AMD EPYC).", "r²SCAN+rVV10 single points of a cluster lifted off its slab, with the search for lower states, in the DFT code, 2 runs (4 atoms): 494 to 953 s each on 8 vCPUs (AMD EPYC, Intel Xeon).", "RPBE points that relax a cluster, with the search for lower states (first steps chosen on PET-MAD-S v1.6.0, corrected to them), in the DFT code (108 atoms): 409 s on 32 vCPUs (Intel Xeon).", "PBEsol points that relax a cluster, with the search for lower states (first steps chosen on PET-MAD-S v1.6.0, corrected to them), in the DFT code (108 atoms): 225 s on 32 vCPUs (AMD EPYC)."]}